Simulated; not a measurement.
{"series": "Wet etching by OH⁻ with N(CH₃)₄⁺, with 3 further water molecules: Si–H, with OH or GeH₃ on the centre", "what_changes": "the number of GeH₃ groups on the centre", "about": "These values are gathered from the members' own records, and the series may have further members that aren't given here. A pair of members is compared in the methods that have both. The methods disagree on it if two put it in opposite orders, each by more than any stated margin, and it's otherwise too close to tell if one is within that margin. Signs are counted likewise. A percentage is null where the mean size is within the margin. Agreement between methods doesn't show that they're right.", "quantities": [{"quantity": "the free-energy barrier at 25 °C, in kJ/mol, as the largest rise from the separate reactants, their complex or an intermediate", "methods_and_checks": ["Each cluster is a free molecule, whose name gives the bond that breaks after a dash, or as atoms 1 and 2 of its SMILES, and one step's rate isn't a film's etch rate. The functionals' values are def2-TZVPD single points by PySCF 2.15.1, in SMD water unless another continuum is named, on B3LYP-D4's structures, which a learned potential proposed, and with B3LYP-D4's vibrations. Any CCSD(T) is Psi4 1.11's DLPNO, with MP2's correction to the basis limit and ωB97M-V's solvation. The separate reactants are the cluster alone, and the etchant with its waters, each at 1 mol/L but for water, which is pure. Every method's barrier is along the path whose top is the lowest found by ωB97M-V, though it may start from a minimum beside that path, and every method's highest free energy is on that same path, which needn't be the lowest by the other methods. These calculations missed their check against measurements. ωB97M-V's barriers are 13 kJ/mol (17%) off on average for molecules in water, and order 49 of 53 clearly different pairs rightly, but its differences are about as far off as the measured ones are large. Against films' etch rates it's 27 kJ/mol (30%) off for Si, Ge and their compounds, and 44 (54%) too low for metals' oxides. It orders only 24 of 35 clear pairs of films rightly, and wrongly makes nitride faster than silica in dilute HF, and Ge slower than Si in H₂O₂.", "Water's own path also runs in such a bath, so a barrier above water's doesn't mean that this etchant slows the step.", "The etchant's parts start together, and the cost of bringing them together from a dilute bath is left out."], "members": [{"member": "Si(OH)₃–H", "note": "Associative. Its zero leaves out the coming together of C₄H₁₂N⁺ and OH⁻ from a dilute bath, whose free energy is +6 kJ/mol by ωB97M-V at 1 mol/L, from three waters round each. Its record lists a doubt.", "ωB97M-V": 51.3, "PBE0-D3(BJ)": 56.4, "r²SCAN-D4": 54.9, "LC-ωPBE-D3(BJ)": 55.6, "ωB97M-V in C-PCM": 51.7}, {"member": "Si(GeH₃)₃–H", "note": "Associative. Its zero leaves out the coming together of C₄H₁₂N⁺ and OH⁻ from a dilute bath, whose free energy is +6 kJ/mol by ωB97M-V at 1 mol/L, from three waters round each.", "ωB97M-V": 81.4, "PBE0-D3(BJ)": 76.9, "r²SCAN-D4": 74.5, "LC-ωPBE-D3(BJ)": 81.0, "ωB97M-V in C-PCM": 85.5}], "agreement": {"margin": 4.0, "all methods": {"on_each_member's_sign": {"agree": 2, "disagree": 0}, "on_each_pair's_order": {"agree": 1, "disagree": 0}}, "PBE0-D3(BJ) against ωB97M-V": {"on_each_member's_sign": {"agree": 2, "disagree": 0}, "on_each_pair's_order": {"agree": 1, "disagree": 0}, "mean_difference": 0.3, "mean_absolute_difference_as_percent_of_the_mean_size": 7.2, "mean_absolute_difference_in_changes_between_members_as_percent_of_their_mean_size": 31.9}, "r²SCAN-D4 against ωB97M-V": {"on_each_member's_sign": {"agree": 2, "disagree": 0}, "on_each_pair's_order": {"agree": 1, "disagree": 0}, "mean_difference": -1.65, "mean_absolute_difference_as_percent_of_the_mean_size": 7.9, "mean_absolute_difference_in_changes_between_members_as_percent_of_their_mean_size": 34.9}, "LC-ωPBE-D3(BJ) against ωB97M-V": {"on_each_member's_sign": {"agree": 2, "disagree": 0}, "on_each_pair's_order": {"agree": 1, "disagree": 0}, "mean_difference": 1.95, "mean_absolute_difference_as_percent_of_the_mean_size": 3.5, "mean_absolute_difference_in_changes_between_members_as_percent_of_their_mean_size": 15.6}, "ωB97M-V in C-PCM against ωB97M-V": {"on_each_member's_sign": {"agree": 2, "disagree": 0}, "on_each_pair's_order": {"agree": 1, "disagree": 0}, "mean_difference": 2.25, "mean_absolute_difference_as_percent_of_the_mean_size": 3.4, "mean_absolute_difference_in_changes_between_members_as_percent_of_their_mean_size": 12.3}}}, {"quantity": "the path's highest free energy above the separate reactants at 25 °C, in kJ/mol", "methods_and_checks": ["Each cluster is a free molecule, whose name gives the bond that breaks after a dash, or as atoms 1 and 2 of its SMILES, and one step's rate isn't a film's etch rate. The functionals' values are def2-TZVPD single points by PySCF 2.15.1, in SMD water unless another continuum is named, on B3LYP-D4's structures, which a learned potential proposed, and with B3LYP-D4's vibrations. Any CCSD(T) is Psi4 1.11's DLPNO, with MP2's correction to the basis limit and ωB97M-V's solvation. The separate reactants are the cluster alone, and the etchant with its waters, each at 1 mol/L but for water, which is pure. Every method's barrier is along the path whose top is the lowest found by ωB97M-V, though it may start from a minimum beside that path, and every method's highest free energy is on that same path, which needn't be the lowest by the other methods. These calculations missed their check against measurements. ωB97M-V's barriers are 13 kJ/mol (17%) off on average for molecules in water, and order 49 of 53 clearly different pairs rightly, but its differences are about as far off as the measured ones are large. Against films' etch rates it's 27 kJ/mol (30%) off for Si, Ge and their compounds, and 44 (54%) too low for metals' oxides. It orders only 24 of 35 clear pairs of films rightly, and wrongly makes nitride faster than silica in dilute HF, and Ge slower than Si in H₂O₂.", "Water's own path also runs in such a bath, so a barrier above water's doesn't mean that this etchant slows the step.", "The etchant's parts start together, and the cost of bringing them together from a dilute bath is left out."], "members": [{"member": "Si(OH)₃–H", "ωB97M-V": 32.2, "PBE0-D3(BJ)": 34.7, "r²SCAN-D4": 29.2, "LC-ωPBE-D3(BJ)": 41.1, "ωB97M-V in C-PCM": 24.6}, {"member": "Si(GeH₃)₃–H", "ωB97M-V": 81.4, "PBE0-D3(BJ)": 76.9, "r²SCAN-D4": 74.5, "LC-ωPBE-D3(BJ)": 81.0, "ωB97M-V in C-PCM": 85.5}], "agreement": {"margin": 4.0, "all methods": {"on_each_member's_sign": {"agree": 2, "disagree": 0}, "on_each_pair's_order": {"agree": 1, "disagree": 0}}, "PBE0-D3(BJ) against ωB97M-V": {"on_each_member's_sign": {"agree": 2, "disagree": 0}, "on_each_pair's_order": {"agree": 1, "disagree": 0}, "mean_difference": -1.0, "mean_absolute_difference_as_percent_of_the_mean_size": 6.2, "mean_absolute_difference_in_changes_between_members_as_percent_of_their_mean_size": 14.2}, "r²SCAN-D4 against ωB97M-V": {"on_each_member's_sign": {"agree": 2, "disagree": 0}, "on_each_pair's_order": {"agree": 1, "disagree": 0}, "mean_difference": -4.95, "mean_absolute_difference_as_percent_of_the_mean_size": 8.7, "mean_absolute_difference_in_changes_between_members_as_percent_of_their_mean_size": 7.9}, "LC-ωPBE-D3(BJ) against ωB97M-V": {"on_each_member's_sign": {"agree": 2, "disagree": 0}, "on_each_pair's_order": {"agree": 1, "disagree": 0}, "mean_difference": 4.25, "mean_absolute_difference_as_percent_of_the_mean_size": 8.2, "mean_absolute_difference_in_changes_between_members_as_percent_of_their_mean_size": 18.9}, "ωB97M-V in C-PCM against ωB97M-V": {"on_each_member's_sign": {"agree": 2, "disagree": 0}, "on_each_pair's_order": {"agree": 1, "disagree": 0}, "mean_difference": -1.75, "mean_absolute_difference_as_percent_of_the_mean_size": 10.3, "mean_absolute_difference_in_changes_between_members_as_percent_of_their_mean_size": 23.8}}}]}